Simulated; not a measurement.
{"series": "Selective deposition: MoOF₄ [tetrafluorooxomolybdenum] on a layer of BuSH [butanethiol] on each surface", "what_changes": "the surface", "about": "These values are gathered from the members' own records, and the series may have further members that aren't given here. A pair of members is compared in the methods that have both. The methods disagree on it if two put it in opposite orders, each by more than any stated margin, and it's otherwise too close to tell if one is within that margin. Signs are counted likewise. A percentage is null where the mean size is within the margin. Agreement between methods doesn't show that they're right.", "quantities": [{"quantity": "the whole precursor's adsorption energy on the full layer, in eV", "methods_and_checks": ["Plane-wave PAW DFT on slabs in the DFT code. Learned potentials proposed the structures, r²SCAN+rVV10 converged them, and any other method is a single point on those. Energies have no zero-point terms. Each member has the fastest of its searched reactions, by transition-state theory at 250 °C and 10 Pa, so the sort can change along the series. A product can fall back until its by-product leaves, or until a further step uses it up, which is assumed to take a second. An H atom that splits off an arriving molecule on a metal is assumed not to return. The layer is one packing in a small periodic cell, on an ideal slab, and a missing molecule repeats in every cell. A real layer has a range of gaps, and boundaries and dirt, and can spread aside to make room. A co-reactant can also change it, as by hydrolysing a silane's remaining ligands. So these numbers don't say whether a real film grows. No barrier in a layer has been checked against a measurement. Forty cases on layers were searched again, from another seed and with twice the effort. In r²SCAN+rVV10, 76 bound states moved by 0.06 eV on average (5% of the binding), and three were lower by 0.2 to 0.9 eV. 126 reactions' tops moved by 0.15 eV (13% of their mean distance from the gas's level): 12 were lower by 0.2 to 1.3 eV, and 14 higher by 0.2 to 1.0. So the fastest rate at 250 °C moved over a hundredfold on 17 of 75 faces. Both searches share their potentials and their rules for sites, and can miss the same path. These are calculated steps on ideal slabs, and no forecast of whether or where a film grows, even where the methods agree. A rule that we built on such steps called 22 of 50 published cases of selective deposition rightly (44%), where always saying “no selectivity” gets 25."], "members": [{"member": "bare TiN(100)", "note": "It's held by a transfer of charge, with no bond, and so this depends on its coverage.", "r²SCAN+rVV10": -0.72, "rev-vdW-DF2": -0.58, "optB88-vdW": -0.74}, {"member": "bare W(110)", "note": "It's held by a transfer of charge, with no bond, and so this depends on its coverage.", "r²SCAN+rVV10": -1.28, "rev-vdW-DF2": -1.05, "optB88-vdW": -1.22}]}, {"quantity": "the energy of the fastest reaction's top on the full layer, from the reactants, in eV"}, {"quantity": "the whole precursor's adsorption energy on the layer with one molecule missing, in eV", "methods_and_checks": ["Plane-wave PAW DFT on slabs in the DFT code. Learned potentials proposed the structures, r²SCAN+rVV10 converged them, and any other method is a single point on those. Energies have no zero-point terms. Each member has the fastest of its searched reactions, by transition-state theory at 250 °C and 10 Pa, so the sort can change along the series. A product can fall back until its by-product leaves, or until a further step uses it up, which is assumed to take a second. An H atom that splits off an arriving molecule on a metal is assumed not to return. The layer is one packing in a small periodic cell, on an ideal slab, and a missing molecule repeats in every cell. A real layer has a range of gaps, and boundaries and dirt, and can spread aside to make room. A co-reactant can also change it, as by hydrolysing a silane's remaining ligands. So these numbers don't say whether a real film grows. No barrier in a layer has been checked against a measurement. Forty cases on layers were searched again, from another seed and with twice the effort. In r²SCAN+rVV10, 76 bound states moved by 0.06 eV on average (5% of the binding), and three were lower by 0.2 to 0.9 eV. 126 reactions' tops moved by 0.15 eV (13% of their mean distance from the gas's level): 12 were lower by 0.2 to 1.3 eV, and 14 higher by 0.2 to 1.0. So the fastest rate at 250 °C moved over a hundredfold on 17 of 75 faces. Both searches share their potentials and their rules for sites, and can miss the same path. These are calculated steps on ideal slabs, and no forecast of whether or where a film grows, even where the methods agree. A rule that we built on such steps called 22 of 50 published cases of selective deposition rightly (44%), where always saying “no selectivity” gets 25."], "members": [{"member": "bare TiN(100)", "note": "It binds more strongly beyond a barrier to its entry. It's held by a transfer of charge, with no bond, and so this depends on its coverage.", "r²SCAN+rVV10": -0.89, "rev-vdW-DF2": -0.65, "optB88-vdW": -0.88}, {"member": "bare W(110)", "note": "It binds more strongly beyond a barrier to its entry. It's held by a transfer of charge, with no bond, and so this depends on its coverage.", "r²SCAN+rVV10": -1.77, "rev-vdW-DF2": -1.41, "optB88-vdW": -1.67}]}, {"quantity": "the energy of the fastest reaction's top on the layer with one molecule missing, from the reactants, in eV"}]}